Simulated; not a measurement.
{"series": "Adsorption of SiMe3(OMe) on bare oxides", "what_changes": "the oxide", "about": "These values are gathered from the members' own records, and the series may have further members that aren't given here. A pair of members is compared in the methods that have both. The methods disagree on it if two put it in opposite orders, each by more than any stated margin, and it's otherwise too close to tell if one is within that margin. Signs are counted likewise. A percentage is null where the mean size is within the margin. Agreement between methods doesn't show that they're right.", "quantities": [{"quantity": "adsorption energy, in eV", "methods_and_checks": ["Plane-wave PAW DFT, with one adsorbate in a periodic slab's cell. A learned potential proposed the poses, r²SCAN+rVV10 relaxed the best, and the other functionals took its lowest structure, which they relaxed again on metals and left as it was elsewhere, so another form may be lower in them. Each value is for the lowest structure found in which the adsorbate stays whole, counted from the clean slab and the free adsorbate, and is negative for binding. A member that reacted in every start, or in effect in its lowest structure, is missing. Reactions weren't searched for and no barrier was calculated, so a member with no remark on a lower product may be only metastable too. Members can also differ in their cell, as each one's coverage shows, and unlike surfaces in their slab's thickness and in how fully they're ended."], "members": [{"member": "bare α-Al₂O₃(0001)", "note": "0.7 per nm²; O bonded to the surface's Al at 1.88 Å; the search also met a lower product of a reaction, at -2.09 eV in r²SCAN+rVV10; its class is unchecked against measurements", "r²SCAN+rVV10": -2.0, "rev-vdW-DF2": -1.8, "RPBE-D3": -1.84, "HSE06-D3": -2.15, "ωB97M-V": -2.05}, {"member": "bare anatase TiO₂(101)", "note": "0.9 per nm²; O bonded to the surface's Ti at 2.27 Å; its class is unchecked against measurements", "r²SCAN+rVV10": -1.13, "rev-vdW-DF2": -0.92, "RPBE-D3": -0.99, "HSE06-D3": -1.22, "ωB97M-V": -1.2}, {"member": "bare Cu₂O(111)", "note": "0.8 per nm²; O bonded to the surface's Cu at 1.95 Å; counted from another form of the clean slab, 0.11 eV below its first in r²SCAN+rVV10; its class is unchecked against measurements", "r²SCAN+rVV10": -1.24, "rev-vdW-DF2": -1.01, "RPBE-D3": -1.27, "HSE06-D3": -1.38, "ωB97M-V": -1.38}, {"member": "bare monoclinic ZrO₂(-111)", "note": "0.8 per nm²; O bonded to the surface's Zr at 2.38 Å; the search also met a lower product of a reaction, at -2.27 eV in r²SCAN+rVV10; its class is unchecked against measurements", "r²SCAN+rVV10": -1.29, "rev-vdW-DF2": -1.09, "RPBE-D3": -1.06, "HSE06-D3": -1.42, "ωB97M-V": -1.41}, {"member": "bare α-MoO₃(010)", "note": "0.8 per nm²; no bond to the surface; the search also met a lower product of a reaction, at -0.92 eV in r²SCAN+rVV10; that product may have a partly filled band, so its energy may depend more than usual on the coverage; its class is unchecked against measurements; its own record has a doubt", "r²SCAN+rVV10": -0.36, "rev-vdW-DF2": -0.29, "RPBE-D3": -0.34, "HSE06-D3": -0.41, "ωB97M-V": -0.37}, {"member": "bare monoclinic HfO₂(-111)", "note": "0.8 per nm²; O bonded to the surface's Hf at 2.33 Å; its class is unchecked against measurements", "r²SCAN+rVV10": -1.38, "rev-vdW-DF2": -1.13, "RPBE-D3": -1.09, "HSE06-D3": -1.46, "ωB97M-V": -1.48}], "agreement": {"margin": 0.05, "all methods": {"on_each_member's_sign": {"agree": 6, "disagree": 0}, "on_each_pair's_order": {"agree": 12, "disagree": 2, "too_close_to_tell": 1}}, "rev-vdW-DF2 against r²SCAN+rVV10": {"on_each_member's_sign": {"agree": 6, "disagree": 0}, "on_each_pair's_order": {"agree": 13, "disagree": 0, "too_close_to_tell": 2}, "mean_difference": 0.193, "mean_absolute_difference_as_percent_of_the_mean_size": 15.7, "mean_absolute_difference_in_changes_between_members_as_percent_of_their_mean_size": 11.1}, "RPBE-D3 against r²SCAN+rVV10": {"on_each_member's_sign": {"agree": 6, "disagree": 0}, "on_each_pair's_order": {"agree": 12, "disagree": 1, "too_close_to_tell": 2}, "mean_difference": 0.135, "mean_absolute_difference_as_percent_of_the_mean_size": 11.8, "mean_absolute_difference_in_changes_between_members_as_percent_of_their_mean_size": 25.0}, "HSE06-D3 against r²SCAN+rVV10": {"on_each_member's_sign": {"agree": 6, "disagree": 0}, "on_each_pair's_order": {"agree": 13, "disagree": 0, "too_close_to_tell": 2}, "mean_difference": -0.107, "mean_absolute_difference_as_percent_of_the_mean_size": 8.6, "mean_absolute_difference_in_changes_between_members_as_percent_of_their_mean_size": 8.0}, "ωB97M-V against r²SCAN+rVV10": {"on_each_member's_sign": {"agree": 6, "disagree": 0}, "on_each_pair's_order": {"agree": 14, "disagree": 0, "too_close_to_tell": 1}, "mean_difference": -0.0817, "mean_absolute_difference_as_percent_of_the_mean_size": 6.6, "mean_absolute_difference_in_changes_between_members_as_percent_of_their_mean_size": 9.9}}}]}